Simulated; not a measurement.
{"formula": "Ba2Bi2O7", "space_group": "Imma", "property": "surface energy and band edges", "of": {"face": "(0 1 1)", "terminations": ["O, with 2 O at 0.32 Å beneath it as cut", "3 O, with O at 0.43 Å beneath it as cut"]}, "method": {"name": "r²SCAN on a slab", "program": "dft"}, "notes": ["The cut breaks 7.3 Ba–O (2.54 to 3.02 Å) and 5.5 Bi–O (2.03 to 2.11 Å) bonds per nm², for the two new faces together.", "The slab's two sides differ, so its energy and stress are their means, and any pair of numbers is in the order of the terminations.", "The slab is bare and stoichiometric. A learned potential (PET-OMat) chose its cut.", "The values leave out spin–orbit coupling."], "caution": "Some of these results are doubtful; see the notes after them.", "values": {"mean_surface_energy_J_per_m2": null, "ionisation_energy_eV": null, "electron_affinity_eV": null}, "structure": {"cell": {"a": 8.011, "b": 11.038, "c": 8.175}, "sites": [["Ba", "4a", 0, 0, 0], ["Ba", "4c", 0.25, 0.25, 0.25], ["Bi", "4b", 0, 0, 0.5], ["Bi", "4d", 0.25, 0.25, 0.75], ["O", "4e", 0, 0.25, 0.8512], ["O", "8h", 0, 0.0915, 0.2851], ["O", "16j", 0.204, 0.1192, 0.5673]], "relaxed_in": "r²SCAN", "starting_structure": "a guess, made by putting other elements into another crystal's structure, and relaxing or resizing it with learned potentials", "slab": {"atoms": 66, "thickness_A": 19.7, "surface_cell": {"a": 7.95, "b": 7.95, "gamma": 119.5}}}, "ground_state": {"method": "r²SCAN", "program": "dft", "energy_above_hull_meV_per_atom": 0, "magnetic_order": "none"}, "notes_on_the_results": {"notes": ["As cut, the slab has an electric field inside, from a polar cut or from charge that passes between its sides, and it wasn't relaxed. Another termination of this face needn't have one. Such a field tilts a slab's levels, and makes its energy depend on its thickness. So its figures are unreliable, and none is given as a value.", "The remaining notes are on the crystal's structure and ground state.", "At its size, the gap in r²SCAN is typically 20 to 40% too narrow, by our tests, and can be under half the real one."], "on_the_method": {"known_error": "None applies, since it gives no value."}}, "run_times": {"this_property": ["The learned potential PET-OMat, first guess at the structure, which DFT may not use (22 atoms): 13 s on 4 vCPUs (Intel Xeon).", "The learned potential PET-OMat, screening and relaxations of candidate slabs, 5 runs (at most 128 atoms): from 92 s (1 face) to 9.1 min (12 faces) on 16 vCPUs, summing to 18 min.", "r²SCAN single point, 25 runs: from 32 s (44 atoms, 48 k-points) to 12 min (132 atoms, 28 k-points, cell with vacuum) on 16 vCPUs (AMD EPYC), summing to 84 min.", "r²SCAN single point, 5 runs (22 atoms): from 31 s (96 k-points) to 46 s (108 k-points) on 4 vCPUs (AMD EPYC), summing to 3.1 min.", "r²SCAN relaxation in a fixed cell, 3 runs (cell with vacuum): from 66 s (66 atoms, 6 k-points, 7 steps) to 8.5 min (110 atoms, 20 k-points, 9 steps) on 16 vCPUs, summing to 13 min.", "r²SCAN single point with band energies (110 atoms, 35 k-points, bands at 14 k-points, cell with vacuum): 6.8 min on 16 vCPUs (AMD EPYC).", "r²SCAN single point with band energies, 2 runs (22 atoms, bands at 1 k-point): 16 s (48 k-points) and 22 s (4×4×4 k-mesh) on 4 vCPUs (AMD EPYC).", "HSE06 single point with band energies (22 atoms, 48 k-points, bands at 3 k-points): 60 s on 16 vCPUs (AMD EPYC).", "Together these used 33 vCPU-hours.", "These runs were for 8 cuts of its faces together."]}}